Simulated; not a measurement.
{"series": "On the (111) face of a bixbyite oxide, SOCl₂ hands one Cl to a metal atom, while the rest of it bonds to an O atom", "what_changes": "the compound", "about": "These values are gathered from the members' own records, and the series may have further members that aren't given here. A pair of members is compared in the methods that have both. The methods disagree on it if two put it in opposite orders, each by more than any stated margin, and it's otherwise too close to tell if one is within that margin. Signs are counted likewise. A percentage is null where the mean size is within the margin. Agreement between methods doesn't show that they're right.", "quantities": [{"quantity": "the saddle's energy from the gas, in eV", "methods_and_checks": ["A model of a step in thermal atomic layer etching. Materials and reagents are varied systematically, so this pair needn't be a known or workable etch. A star marks what is bound to the surface. Each gas is the one written molecule, though some would condense or form dimers, as those of Al and Ga do strongly. Plane-wave PAW DFT on slabs in the DFT code, with no zero-point terms. A learned potential proposed the structures, r²SCAN+rVV10 converged them, and any other method is a single point on those. This sort of step hasn't been checked against measurements on surfaces. RPBE has no dispersion term, so can put a state that dispersion binds, as it does a large adsorbed molecule, far too high. The methods' agreement is therefore also counted without it. A search with twice the effort and another seed led DFT to a highest saddle or a product over 0.1 eV lower in 8 of 28 repeated cases (by up to 1.19 eV), and to another sort of outcome in 3. On bare oxides alone, it found a lower one in 4 of 7. Products in which the halogen has also taken the site of one of the surface's O weren't sought, so the series leave out the few that turned up. "], "members": [{"member": "In₂O₃", "note": "O* + SOCl₂ → O–SOCl* + Cl*. S goes to a bridging O of the same In atom. The ligand lands beside the reacting atom.", "r²SCAN+rVV10": -0.87, "HSE06-D3(BJ)": -0.74, "rev-vdW-DF2": -0.68, "RPBE": 0.19, "ωB97M-V": -0.62}, {"member": "Sc₂O₃", "note": "No reliable value was found."}, {"member": "Y₂O₃", "note": "O* + SOCl₂ → O–SOCl* + Cl*. S goes to a bridging O of the same Y atom. A learned potential found a saddle 0.3 eV lower, which doesn't lead to the named product. The S–O bond forms before the path's start. A rough scan in DFT found no higher saddle on the way into that adduct. No path was converged up to one of its minima, so a higher saddle may lie there. Its own record lists a doubt. ", "r²SCAN+rVV10": -0.83, "HSE06-D3(BJ)": -0.92, "rev-vdW-DF2": -0.62, "RPBE": 0.2, "ωB97M-V": -0.6}], "agreement": {"margin": 0.03, "all methods but RPBE": {"on_each_member's_sign": {"agree": 2, "disagree": 0}, "on_each_pair's_order": {"agree": 0, "disagree": 1}}, "all methods": {"on_each_member's_sign": {"agree": 0, "disagree": 2}, "on_each_pair's_order": {"agree": 0, "disagree": 1}}, "HSE06-D3(BJ) against r²SCAN+rVV10": {"on_each_member's_sign": {"agree": 2, "disagree": 0}, "on_each_pair's_order": {"agree": 0, "disagree": 1}, "mean_difference": 0.02, "mean_absolute_difference_as_percent_of_the_mean_size": 12.9, "mean_absolute_difference_in_changes_between_members_as_percent_of_their_mean_size": 550.0}, "rev-vdW-DF2 against r²SCAN+rVV10": {"on_each_member's_sign": {"agree": 2, "disagree": 0}, "on_each_pair's_order": {"agree": 1, "disagree": 0}, "mean_difference": 0.2, "mean_absolute_difference_as_percent_of_the_mean_size": 23.5, "mean_absolute_difference_in_changes_between_members_as_percent_of_their_mean_size": 50.0}, "ωB97M-V against r²SCAN+rVV10": {"on_each_member's_sign": {"agree": 2, "disagree": 0}, "on_each_pair's_order": {"agree": 0, "disagree": 0, "too_close_to_tell": 1}, "mean_difference": 0.24, "mean_absolute_difference_as_percent_of_the_mean_size": 28.2, "mean_absolute_difference_in_changes_between_members_as_percent_of_their_mean_size": 50.0}, "RPBE against r²SCAN+rVV10": {"on_each_member's_sign": {"agree": 0, "disagree": 2}, "on_each_pair's_order": {"agree": 0, "disagree": 0, "too_close_to_tell": 1}, "mean_difference": 1.04, "mean_absolute_difference_as_percent_of_the_mean_size": 122.9, "mean_absolute_difference_in_changes_between_members_as_percent_of_their_mean_size": 75.0}}}, {"quantity": "the adsorption energy, in eV", "methods_and_checks": ["A model of a step in thermal atomic layer etching. Materials and reagents are varied systematically, so this pair needn't be a known or workable etch. A star marks what is bound to the surface. Each gas is the one written molecule, though some would condense or form dimers, as those of Al and Ga do strongly. Plane-wave PAW DFT on slabs in the DFT code, with no zero-point terms. A learned potential proposed the structures, r²SCAN+rVV10 converged them, and any other method is a single point on those. This sort of step hasn't been checked against measurements on surfaces. RPBE has no dispersion term, so can put a state that dispersion binds, as it does a large adsorbed molecule, far too high. The methods' agreement is therefore also counted without it. A search with twice the effort and another seed led DFT to a highest saddle or a product over 0.1 eV lower in 8 of 28 repeated cases (by up to 1.19 eV), and to another sort of outcome in 3. On bare oxides alone, it found a lower one in 4 of 7. Products in which the halogen has also taken the site of one of the surface's O weren't sought, so the series leave out the few that turned up. "], "members": [{"member": "In₂O₃", "note": "O* + SOCl₂ → O–SOCl* + Cl*. The ligand lands beside the reacting atom.", "r²SCAN+rVV10": -1.09, "HSE06-D3(BJ)": -1.11, "rev-vdW-DF2": -0.86, "RPBE": -0.07, "ωB97M-V": -1.04}, {"member": "Sc₂O₃", "note": "O* + SOCl₂ → O–SOCl* + Cl*. The gas is bound as an adduct, by its S to the surface's O. The ligand lands beside the reacting atom. Its own record lists a doubt.", "r²SCAN+rVV10": -1.33, "HSE06-D3(BJ)": -1.41, "rev-vdW-DF2": -1.16, "RPBE": -0.27, "ωB97M-V": -1.2}, {"member": "Y₂O₃", "note": "O* + SOCl₂ → O–SOCl* + Cl*. The gas is bound as an adduct, by its S to the surface's O. Its own record lists a doubt.", "r²SCAN+rVV10": -1.72, "HSE06-D3(BJ)": -1.8, "rev-vdW-DF2": -1.52, "RPBE": -0.75, "ωB97M-V": -1.59}], "agreement": {"margin": 0.03, "all methods but RPBE": {"on_each_member's_sign": {"agree": 3, "disagree": 0}, "on_each_pair's_order": {"agree": 3, "disagree": 0}}, "all methods": {"on_each_member's_sign": {"agree": 3, "disagree": 0}, "on_each_pair's_order": {"agree": 3, "disagree": 0}}, "HSE06-D3(BJ) against r²SCAN+rVV10": {"on_each_member's_sign": {"agree": 3, "disagree": 0}, "on_each_pair's_order": {"agree": 3, "disagree": 0}, "mean_difference": -0.06, "mean_absolute_difference_as_percent_of_the_mean_size": 4.3, "mean_absolute_difference_in_changes_between_members_as_percent_of_their_mean_size": 9.5}, "rev-vdW-DF2 against r²SCAN+rVV10": {"on_each_member's_sign": {"agree": 3, "disagree": 0}, "on_each_pair's_order": {"agree": 3, "disagree": 0}, "mean_difference": 0.2, "mean_absolute_difference_as_percent_of_the_mean_size": 14.5, "mean_absolute_difference_in_changes_between_members_as_percent_of_their_mean_size": 9.5}, "ωB97M-V against r²SCAN+rVV10": {"on_each_member's_sign": {"agree": 3, "disagree": 0}, "on_each_pair's_order": {"agree": 3, "disagree": 0}, "mean_difference": 0.103, "mean_absolute_difference_as_percent_of_the_mean_size": 7.5, "mean_absolute_difference_in_changes_between_members_as_percent_of_their_mean_size": 12.7}, "RPBE against r²SCAN+rVV10": {"on_each_member's_sign": {"agree": 3, "disagree": 0}, "on_each_pair's_order": {"agree": 3, "disagree": 0}, "mean_difference": 1.02, "mean_absolute_difference_as_percent_of_the_mean_size": 73.7, "mean_absolute_difference_in_changes_between_members_as_percent_of_their_mean_size": 14.3}}}, {"quantity": "the reaction energy, in eV", "methods_and_checks": ["A model of a step in thermal atomic layer etching. Materials and reagents are varied systematically, so this pair needn't be a known or workable etch. A star marks what is bound to the surface. Each gas is the one written molecule, though some would condense or form dimers, as those of Al and Ga do strongly. Plane-wave PAW DFT on slabs in the DFT code, with no zero-point terms. A learned potential proposed the structures, r²SCAN+rVV10 converged them, and any other method is a single point on those. This sort of step hasn't been checked against measurements on surfaces. RPBE has no dispersion term, so can put a state that dispersion binds, as it does a large adsorbed molecule, far too high. The methods' agreement is therefore also counted without it. A search with twice the effort and another seed led DFT to a highest saddle or a product over 0.1 eV lower in 8 of 28 repeated cases (by up to 1.19 eV), and to another sort of outcome in 3. On bare oxides alone, it found a lower one in 4 of 7. Products in which the halogen has also taken the site of one of the surface's O weren't sought, so the series leave out the few that turned up. "], "members": [{"member": "In₂O₃", "note": "O* + SOCl₂ → O–SOCl* + Cl*. It's to the lowest product that was found, and not the path's own. In that product the ligand is mainly on another metal atom than the reacting one.", "r²SCAN+rVV10": -3.5, "HSE06-D3(BJ)": -3.65, "rev-vdW-DF2": -2.88, "RPBE": -1.85, "ωB97M-V": -3.78}, {"member": "Sc₂O₃", "note": "O* + SOCl₂ → O–SOCl* + Cl*. It's to the lowest product that was found, and not the path's own. In that product the ligand is mainly on another metal atom than the reacting one. Its own record lists a doubt.", "r²SCAN+rVV10": -3.42, "HSE06-D3(BJ)": -3.57, "rev-vdW-DF2": -2.97, "RPBE": -1.97, "ωB97M-V": -3.56}, {"member": "Y₂O₃", "note": "O* + SOCl₂ → O–SOCl* + Cl*. It's to the lowest product that was found, and not the path's own. In that product the ligand is mainly on another metal atom than the reacting one. Its own record lists a doubt.", "r²SCAN+rVV10": -4.45, "HSE06-D3(BJ)": -4.69, "rev-vdW-DF2": -3.93, "RPBE": -2.98, "ωB97M-V": -4.74}], "agreement": {"margin": 0.03, "all methods but RPBE": {"on_each_member's_sign": {"agree": 3, "disagree": 0}, "on_each_pair's_order": {"agree": 2, "disagree": 1}}, "all methods": {"on_each_member's_sign": {"agree": 3, "disagree": 0}, "on_each_pair's_order": {"agree": 2, "disagree": 1}}, "HSE06-D3(BJ) against r²SCAN+rVV10": {"on_each_member's_sign": {"agree": 3, "disagree": 0}, "on_each_pair's_order": {"agree": 3, "disagree": 0}, "mean_difference": -0.18, "mean_absolute_difference_as_percent_of_the_mean_size": 4.7, "mean_absolute_difference_in_changes_between_members_as_percent_of_their_mean_size": 8.7}, "rev-vdW-DF2 against r²SCAN+rVV10": {"on_each_member's_sign": {"agree": 3, "disagree": 0}, "on_each_pair's_order": {"agree": 2, "disagree": 1}, "mean_difference": 0.53, "mean_absolute_difference_as_percent_of_the_mean_size": 14.0, "mean_absolute_difference_in_changes_between_members_as_percent_of_their_mean_size": 16.5}, "ωB97M-V against r²SCAN+rVV10": {"on_each_member's_sign": {"agree": 3, "disagree": 0}, "on_each_pair's_order": {"agree": 3, "disagree": 0}, "mean_difference": -0.237, "mean_absolute_difference_as_percent_of_the_mean_size": 6.2, "mean_absolute_difference_in_changes_between_members_as_percent_of_their_mean_size": 14.6}, "RPBE against r²SCAN+rVV10": {"on_each_member's_sign": {"agree": 3, "disagree": 0}, "on_each_pair's_order": {"agree": 2, "disagree": 1}, "mean_difference": 1.52, "mean_absolute_difference_as_percent_of_the_mean_size": 40.2, "mean_absolute_difference_in_changes_between_members_as_percent_of_their_mean_size": 19.4}}}]}